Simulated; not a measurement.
{"material": "Fm-3m CoSi₂(111) on P-3m1 CaMg₂As₂(0001)", "family": "metals on semiconductors and insulators", "design": {"substrate": "CaMg2As2", "film": "CoSi2", "fit": 1}, "method": "One abrupt interface between two stoichiometric slabs in vacuum, at 0 K, with the film strained to the substrate. Indices are on the axes of each space group's standard setting. Each crystal was relaxed beforehand in r²SCAN+rVV10 in VASP. The learned potential PET-MAD ranked its faces and endings, and with D3 chose the arrangement, and but for magnetic metals and some other magnets set the film's thinning and inner displacements and each slab's far face, which DFT holds as they are. r²SCAN+rVV10 in our DFT code (PAW, 480 eV, dipole correction) relaxed up to 6 Å on each side of the interface, and the same atoms of each slab alone, for up to three pairs of endings. The values are those of the pair with the highest work of separation less the cost of its two cuts, which is the potential's less what the bare slabs gain in DFT. Band edges are those of the unstrained bulk crystals in HSE06, plus any spin–orbit shift from r²SCAN in VASP, lined up by the atoms' potentials in each slab's middle, and followed to the interface along any field there.", "check_against_measurements": {"summary": "The barriers were compared with published measurements on 249 pairs, whatever face was measured and with a pair's two barriers related by its measured gap, and were 0.45 eV off for electrons and 0.53 for holes (root mean square), with the largest misses on wide gaps. Their differences between two substrates under one metal beat predicting none, though for electrons only narrowly without the gaps of over 5 eV, but those between two metals on one substrate didn't: they were 0.44 eV off against 0.38, though 70% of those measured at 0.2 eV or more had the right sign. The works were compared with those of 62 pairs, mostly from liquid drops on ceramics or glass and then raised by 28% (the median by which the solid metals' calculated surface energies exceed their liquids' measured surface tensions), and were 0.76 J/m² too high on average, most of all on nitrides, SiC and diamond, and their differences were worse than predicting none (1.04 against 0.54 J/m²). The dipole is unchecked. Where two metals' barriers were calculated to differ by 0.65 eV or more, the measured difference was typically a third of that, so a ranking of metals is the calculation's, and may not hold in real contacts. The 25 electron barriers that were calculated at 0.6 eV or less, with 1.5 eV or more for holes, were 0.5 eV too low on average. About a fifth of the library was added after this comparison: most of its magnets, ordered alloys and semimetals, every crystal of over 24 atoms, and those with Pr, Nd or a noble gas. Eleven electron barriers with those metals, seven of them Cr's, were then 0.77 eV off, or 0.43 without Cr on BN, which was 2.2 eV too low. Three more were stopped unfinished.", "properties": {"electron barrier": {"bar": "missed, with an error in a change of substrate of 0.63 eV, against a bar of 0.40 and 1.31 for predicting no change", "least_change_taken_as_resolved": "0.65 eV"}, "hole barrier": {"bar": "missed, with an error in a change of substrate of 0.80 eV, against a bar of 0.40 and 1.71 for predicting no change", "least_change_taken_as_resolved": "0.8 eV"}}, "failed": {"a barrier's change between two metals on one substrate": "an error of 0.44 eV, against a bar of 0.40 and 0.38 for predicting no change", "work of separation": "an error in a change of 1.04 J/m², against a bar of 0.45 and 0.54 for predicting no change"}}, "known_limit": "Against measurements of liquid metals on crystals with a gap, this method's works of separation did worse than predicting no change. They are those of ideal, clean faces, and can be many times the measured ones, above all on diamond, SiC and nitrides.", "warnings": ["Nothing tests how far the two crystals would react in time, or whether this interface could be grown. Other faces, endings or oxygen contents can give very different values."], "caution": "Some of these results are doubtful; see the notes after them.", "substrate": {"formula": "CaMg2As2", "space_group": "P-3m1", "lattice_lengths_A": [4.335, 4.335, 7.099], "face": "(0001)", "cells_in_the_ending": 1, "outer_planes_before_relaxing": "Mg, As at 0.8 Å, Ca at 2.6 Å", "on_the_relaxed_bare_face": "each element's outermost atom lies at a depth of 0.0 Å for Mg, 0.6 Å for As and 2.5 Å for Ca", "hse06_gap_eV": 1.84, "r2scan_rvv10_gap_without_spin_orbit_coupling_eV": 1.64, "spin_orbit_coupling_included": true, "bare_ionisation_energy_eV": 3.95, "bare_electron_affinity_eV": 2.11}, "film": {"formula": "CoSi2", "space_group": "Fm-3m", "lattice_lengths_A": [5.308, 5.308, 5.308], "face": "(111)", "cells_in_the_ending": 1, "outer_planes_before_relaxing": "Si, Co at 0.8 Å, Si at 1.5 Å", "on_the_relaxed_bare_face": "each element's outermost atom lies at a depth of 0.0 Å for Si and 0.7 Å for Co", "note": "The lattice lengths are the unstrained crystal's, and the bare levels the strained film's.", "bare_work_function_eV": 5.22}, "fit": "4 cells of CoSi₂(111) on 3 of CaMg₂As₂(0001), with [1-10] along [1-100], in 48.8 Å² and 93 atoms; the film is strained by +0.0% and +0.0% in the plane and +0.1% along its normal", "values": {"electron_barrier_eV": 0.54, "hole_barrier_eV": 1.3, "work_of_separation_J_per_m2": 1.39, "shortest_distance_across_A": 2.45, "interface_dipole_eV": 2.57}, "standard_errors": {}, "definitions": {"electron_barrier_eV": "The substrate's conduction edge less the Fermi level.", "hole_barrier_eV": "The Fermi level less the substrate's valence edge.", "work_of_separation_J_per_m2": "The energy to part the interface into two relaxed slabs, with the film still strained.", "shortest_distance_across_A": "The shortest distance between an atom of the substrate and one of the film.", "interface_dipole_eV": "How far joining raises the film's levels against the substrate's, from where a common vacuum level puts them."}, "search": ["the learned potential PET-MAD, with D3's dispersion, relaxed 32 placings, and has a work of separation of 1.31 J/m² for this one", "CaMg₂As₂ ends, before relaxing and in one cell of its face, in Mg, As at 0.8 Å, Ca at 2.6 Å", "CoSi₂ ends, before relaxing and in one cell of its face, in Si, Co at 0.8 Å, Si at 1.5 Å"], "other_endings": [], "bonding": "shortest distance across 2.45 Å (Co–As, the film's atom first); contacts within 1.17 times their covalent radii and 0.7 Å of both atoms' shortest: Co–As 2.0 per nm² at 2.45 Å, Co–Mg 6.1 per nm² at 2.57 Å, Si–As 6.1 per nm² at 2.67–2.68 Å, Si–Mg 6.1 per nm² at 2.80–2.81 Å", "structure": {"cell_A": [[0.0, 7.509, 0.0], [-6.503, -3.755, 0.0], [0.0, 0.0, 46.08]], "symbols": "Mg As Ca As Mg Mg As Ca As Mg Mg As Ca As Mg Mg As Ca As Mg Mg As Ca As Mg Mg As Ca As Mg Mg As Ca As Mg Mg As Ca As Mg Mg As Ca As Mg Si Co Si Si Co Si Si Co Si Si Co Si Si Co Si Si Co Si Si Co Si Si Co Si Si Co Si Si Co Si Si Co Si Si Co Si Si Co Si Si Co Si Si Co Si Si Co Si", "substrate_atoms": 45, "positions_from_the_learned_potential_A": [[-2.17, 1.26, 6.95], [-4.34, 2.51, 7.57], [-4.33, 0.0, 9.41], [-2.17, 1.25, 11.15], [-4.34, 2.5, 11.97], [-2.17, 1.25, 13.87], [-4.34, 2.5, 14.69], [-4.34, -0.0, 16.47], [-2.17, 1.25, 18.25], [-4.34, 2.5, 19.07], [-2.17, 1.25, 20.97], [-4.33, 2.53, 21.82], [-4.32, 0.13, 23.53], [-2.16, 1.25, 25.25], [-4.38, 1.45, 26.68], [-4.34, -2.5, 6.95], [-0.0, 2.51, 7.57], [-6.5, -3.75, 9.41], [-4.34, 5.01, 11.15], [0.0, 2.5, 11.97], [-4.34, -2.5, 13.87], [0.0, 2.5, 14.69], [0.0, 0.0, 16.47], [-4.34, -2.5, 18.25], [0.0, 2.5, 19.07], [-4.34, -2.5, 20.97], [-6.48, -1.27, 21.82], [-0.12, -0.06, 23.52], [-4.31, 4.99, 27.05], [-0.88, 3.08, 26.68], [-0.0, 5.01, 6.95], [-2.17, -1.25, 7.57], [-2.16, 3.76, 9.41], [-6.5, 1.25, 11.15], [-2.17, 6.26, 11.97], [0.0, 5.01, 13.87], [-2.17, 6.26, 14.69], [-2.17, 3.75, 16.47], [0.0, 5.01, 18.25], [-2.17, 6.26, 19.07], [0.0, 5.01, 20.97], [-2.2, -1.27, 21.82], [-2.06, 3.68, 23.54], [-6.5, 1.25, 25.15], [-1.22, 6.74, 26.68], [-6.5, -2.51, 39.13], [-1.08, 6.87, 38.51], [-5.41, 3.12, 37.73], [-1.07, 6.88, 36.21], [-5.41, 3.12, 35.44], [-6.49, -2.51, 34.67], [-5.41, 3.12, 33.14], [-0.01, 1.24, 32.38], [-1.08, 6.87, 31.59], [-0.01, 1.24, 30.11], [-1.09, 6.88, 29.24], [-5.41, 3.17, 28.66], [-6.5, 1.24, 39.13], [-1.08, 3.11, 38.51], [-5.41, -0.64, 37.73], [-1.07, 3.12, 36.21], [-5.41, -0.63, 35.44], [-6.49, 1.24, 34.67], [-5.41, -0.63, 33.14], [-6.49, 1.25, 32.37], [-1.07, 3.12, 31.6], [-6.5, 1.25, 30.1], [-1.07, 3.12, 29.24], [-5.38, -0.66, 28.66], [-3.24, -0.64, 39.13], [-4.33, 4.99, 38.51], [-2.16, 4.99, 37.73], [-4.33, 5.0, 36.21], [-2.16, 5.0, 35.44], [-3.24, -0.63, 34.67], [-2.16, 5.0, 33.14], [-3.24, -0.62, 32.38], [-4.33, 5.0, 31.68], [-3.24, -0.61, 30.11], [-4.33, 5.0, 29.45], [-2.21, 4.98, 28.65], [-3.24, 3.12, 39.13], [-4.33, 1.24, 38.51], [-2.16, 1.24, 37.73], [-4.33, 1.24, 36.21], [-2.16, 1.24, 35.44], [-3.24, 3.12, 34.67], [-2.16, 1.25, 33.15], [-3.23, 3.11, 32.38], [-4.33, 1.25, 31.59], [-3.23, 3.11, 30.11], [-4.32, 1.26, 29.24], [-2.16, 1.25, 28.67]], "relaxed_positions_A": [[-2.17, 1.26, 6.95], [-4.34, 2.51, 7.57], [-4.33, 0.0, 9.41], [-2.17, 1.25, 11.15], [-4.34, 2.5, 11.97], [-2.17, 1.25, 13.87], [-4.34, 2.5, 14.69], [-4.34, 0.0, 16.47], [-2.17, 1.25, 18.25], [-4.34, 2.5, 19.07], [-2.17, 1.25, 20.97], [-4.33, 2.54, 21.79], [-4.33, 0.14, 23.54], [-2.16, 1.25, 25.23], [-4.37, 1.47, 26.69], [-4.34, -2.5, 6.95], [-0.0, 2.51, 7.57], [-6.5, -3.75, 9.41], [-4.34, 5.01, 11.15], [0.0, 2.5, 11.97], [-4.34, -2.5, 13.87], [0.0, 2.5, 14.69], [0.0, 0.0, 16.47], [-4.34, -2.5, 18.25], [0.0, 2.5, 19.07], [-4.34, -2.5, 20.97], [-6.48, -1.27, 21.79], [-0.12, -0.07, 23.54], [-4.33, 4.99, 27.01], [-0.86, 3.04, 26.69], [-0.0, 5.01, 6.95], [-2.17, -1.25, 7.57], [-2.16, 3.76, 9.41], [-6.5, 1.25, 11.15], [-2.17, 6.26, 11.97], [0.0, 5.01, 13.87], [-2.17, 6.26, 14.69], [-2.17, 3.75, 16.47], [0.0, 5.01, 18.25], [-2.17, 6.26, 19.07], [0.0, 5.01, 20.97], [-2.2, -1.27, 21.79], [-2.04, 3.68, 23.55], [-6.5, 1.25, 25.15], [-1.26, 6.73, 26.69], [-6.5, -2.51, 39.14], [-1.08, 6.87, 38.52], [-5.41, 3.12, 37.75], [-1.08, 6.88, 36.22], [-5.41, 3.12, 35.45], [-6.5, -2.51, 34.69], [-5.41, 3.12, 33.14], [-0.0, 1.25, 32.4], [-1.07, 6.88, 31.6], [0.0, 1.24, 30.12], [-1.09, 6.87, 29.25], [-5.4, 3.18, 28.65], [-6.5, 1.24, 39.14], [-1.08, 3.11, 38.52], [-5.41, -0.64, 37.75], [-1.08, 3.12, 36.22], [-5.41, -0.63, 35.45], [-6.5, 1.24, 34.69], [-5.41, -0.62, 33.14], [-6.49, 1.25, 32.38], [-1.07, 3.13, 31.6], [-6.5, 1.24, 30.1], [-1.06, 3.11, 29.25], [-5.36, -0.67, 28.65], [-3.25, -0.64, 39.14], [-4.33, 4.99, 38.52], [-2.16, 4.99, 37.75], [-4.33, 5.0, 36.22], [-2.16, 5.0, 35.45], [-3.24, -0.63, 34.69], [-2.15, 5.01, 33.14], [-3.23, -0.61, 32.4], [-4.32, 5.0, 31.69], [-3.24, -0.62, 30.12], [-4.33, 5.0, 29.46], [-2.22, 4.97, 28.66], [-3.25, 3.12, 39.14], [-4.33, 1.24, 38.52], [-2.16, 1.24, 37.75], [-4.33, 1.24, 36.22], [-2.16, 1.24, 35.45], [-3.24, 3.12, 34.69], [-2.16, 1.25, 33.15], [-3.23, 3.11, 32.4], [-4.33, 1.25, 31.6], [-3.24, 3.12, 30.12], [-4.33, 1.26, 29.25], [-2.16, 1.25, 28.69]], "largest_force_eV_per_A": 0.059}, "notes_on_the_results": {"warnings": ["The joined cell has rearranged, moving an atom of As in CaMg₂As₂ by 1.7 Å, and another search could end elsewhere.", "The crystals have begun to react or mix, and the values include that. These atoms have lost at least half of their shortest bonds to their own crystal, and are bonded to the other: 1 As of CaMg₂As₂ (from Mg to Co)."]}, "run_times": ["structure search with the learned potential PET-MAD and D3 (93 atoms): 165 s on 16 vCPUs (AMD EPYC).", "r²SCAN+rVV10 potentials and edges of a bulk crystal in our DFT code (5 atoms): 8 s on 16 vCPUs (AMD EPYC).", "HSE06 band edges of a bulk crystal in our DFT code (5 atoms): 8 s on 16 vCPUs (AMD EPYC).", "r²SCAN+rVV10 relaxation of a slab in our DFT code, 3 runs (45 to 93 atoms): 36 to 432 s each on 16 vCPUs (AMD EPYC).", "r²SCAN+rVV10 single point of a slab in our DFT code, 3 runs (45 to 93 atoms): 42 to 291 s each on 16 vCPUs (AMD EPYC)."]}